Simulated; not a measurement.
{"formula": "CaGaB3O7", "space_group": "Cmme", "property": "lattice thermal conductivity", "of": {"temperature_K": 300}, "method": {"name": "the phonons' Boltzmann equation with three-phonon, four-phonon and isotope scattering, and wave-like tunnelling between branches, on forces from r²SCAN", "program": "The DFT code, phono3py 4.13 and FourPhonon 1.3, with our own scripts for the force constants", "known_error": "In our test of r²SCAN near 300 K on 44 crystals that are bonded in three dimensions, it lay typically 13% above single crystals' measured values and 50% above polycrystals', and one in ten was off by a factor of 2."}, "notes": ["The crystal is taken as perfectly ordered, and any mixing of its elements on one kind of site, as in a solid solution, would usually lower the conductivity, and greatly if their masses differ widely.", "The conductivity is a mean over directions, for the perfect lattice as it is at 0 K, whether or not that survives to this temperature.", "The force constants were fitted to the forces in 58 randomly displaced supercells, with Born charges found by perturbation theory with r²SCAN.", "The strongest bonds set the cubic forces' share, which says little of a loosely held atom.", "The carriers' medians are weighted by the heat that each mode carries, and that of the free path needn't be the product of the other two. These medians follow whichever modes still carry the heat, so more scattering can raise them.", "Branches are counted from the lowest at each wavevector.", "The phonons' mesh has 270 wavevectors, and a listed mode's share of the heat is that of all its equivalent wavevectors together. The modes nearest Γ also stand for the longer waves that the mesh misses, so their shares, and those of the lowest frequencies, depend on the mesh.", "Tunnelling between branches is in the conductivity, and is left out of the shares of the heat and of the medians.", "An element's sites are numbered in the order in which the structure lists them.", "Wavevectors q are in the reciprocal axes of the conventional cell.", "The remaining notes are on the crystal's structure and ground state.", "The gap in r²SCAN is typically 20 to 30% too narrow, by our tests."], "structure": {"cell": {"a": 7.968, "b": 11.806, "c": 4.464}, "sites": [["Ca", "4e", 0.25, 0.25, 0], ["Ga", "4c", 0, 0, 0], ["B", "4b", 0.25, 0, 0.5], ["B", "8m", 0, 0.1379, 0.4599], ["O", "4g", 0, 0.25, 0.3296], ["O", "8m", 0, 0.1356, 0.7735], ["O", "16o", 0.1478, 0.0748, 0.3085]], "relaxed_in": "r²SCAN", "starting_structure": "a guess, made by putting other elements into another crystal's structure, and relaxing or resizing it with learned potentials"}, "values": {"conductivity_W_per_m_K": 8.1, "conductivity_by_axis_W_per_m_K": {"a": 7.4, "b": 9.7, "c": 7.2}, "isotopically_pure_conductivity_W_per_m_K": 8.2, "conductivity_in_100_nm_grains_W_per_m_K": 5.9, "conductivity_by_axis_within_one_100_nm_grain_W_per_m_K": {"a": 5.8, "b": 7.1, "c": 4.9}, "frequency_below_which_heat_is_carried_in_100_nm_grains_cm-1": {"50%": 159, "90%": 555}, "percent_of_heat_by_the_lowest_three_branches_in_100_nm_grains": 40, "lattice_thermal_diffusivity_mm2_per_s": 3.0, "isochoric_heat_capacity_MJ_per_m3_K": 2.7, "heat_carriers": {"median_free_path_nm": 24, "median_speed_km_per_s": 4.8, "median_lifetime_ps": 4.4, "percent_of_heat_capacity_that_carries_half_the_heat": 0.8}, "frequency_below_which_heat_is_carried_cm-1": {"50%": 113, "90%": 501}, "percent_of_heat_by_frequency_cm-1": {"0 to 100": 46, "100 to 200": 25, "200 to 300": 9, "300 to 400": 6, "400 to 500": 4, "500 to 600": 5, "600 to 700": 3, "over 700": 2}, "percent_of_heat_by_branch": {"1": 10, "2": 25, "3": 18, "4": 7, "5": 1, "6": 2, "7 to 72": 37}, "modes_that_carry_the_most_heat": [{"branch": 3, "at": "q = (0, 1/3, 0)", "equivalent_wavevectors": 2, "frequency_cm-1": 98, "speed_km_per_s": 9.6, "lifetime_ps": 18, "percent_of_heat": 6.5}, {"branch": 2, "at": "q = (0, 1/3, 1/9)", "equivalent_wavevectors": 4, "frequency_cm-1": 78, "speed_km_per_s": 5.9, "lifetime_ps": 25, "percent_of_heat": 5.6}, {"branch": 2, "at": "q = (1/5, 0, 1/9)", "equivalent_wavevectors": 4, "frequency_cm-1": 70, "speed_km_per_s": 5.5, "lifetime_ps": 28, "percent_of_heat": 5.0}, {"branch": 4, "at": "q = (0, 1/3, 1/9)", "equivalent_wavevectors": 4, "frequency_cm-1": 116, "speed_km_per_s": 8.2, "lifetime_ps": 10, "percent_of_heat": 4.3}, {"branch": 3, "at": "q = (0, 0, 1/9)", "equivalent_wavevectors": 2, "frequency_cm-1": 82, "speed_km_per_s": 9.8, "lifetime_ps": 11, "percent_of_heat": 3.5}, {"branch": 3, "at": "q = (1/5, 0, 0)", "equivalent_wavevectors": 2, "frequency_cm-1": 75, "speed_km_per_s": 8.4, "lifetime_ps": 14, "percent_of_heat": 3.3}, {"branch": 2, "at": "q = (1/5, 1/3, 1/9)", "equivalent_wavevectors": 8, "frequency_cm-1": 85, "speed_km_per_s": 5.1, "lifetime_ps": 8.8, "percent_of_heat": 2.6}, {"branch": 2, "at": "q = (1/5, 1/3, 0)", "equivalent_wavevectors": 4, "frequency_cm-1": 69, "speed_km_per_s": 4.9, "lifetime_ps": 15, "percent_of_heat": 2.4}], "heat_capacity_weighted_anharmonic_linewidth_percent_of_frequency": 1.8, "cubic_forces_at_classical_thermal_displacements_percent_of_harmonic": 11, "four_phonon_percent_of_heat_carrying_phonons_scattering": 14, "tunnelling_percent_of_conductivity": 9}, "ground_state": {"method": "r²SCAN", "program": "dft", "energy_above_hull_meV_per_atom": 4, "magnetic_order": "none"}, "notes_on_the_results": {"notes": ["The conductivity would be 22% higher without four-phonon scattering, and unchanged in the relaxation-time approximation.", "Our own correction for the longest sound waves, which phono3py's mesh samples poorly, gives 16% of the conductivity.", "The grains' walls are taken to scatter every phonon. The conductivity in grains includes 0.74 W/(m K) of tunnelling, which was calculated again with the walls' scattering added to the modes' widths. The values by axis within one grain include tunnelling.", "Tunnelling isn't calculated again for the mean values without four-phonon scattering and with one isotope of each element, but is held at 0.74 W/(m K).", "By the fitted force constants, the lowest optical mode at Γ is 109 cm⁻¹, with 91% of its kinetic energy on Ca; and the lowest mode of the waves that double the cell, at q = (0, 0, 1/2), is 62 cm⁻¹, with 52% of its kinetic energy on O (28% on O1 and 19% on O3) and 39% on Ca. A mode can be low because its atoms are heavy, so these shares needn't show which atom is held most loosely.", "A separate calculation of its harmonic spectrum, by frozen waves, found no imaginary mode at its own wavevectors."]}, "run_times": {"this_property": ["Drawing of randomly displaced supercells: 2 s on 4 vCPUs (AMD EPYC).", "r²SCAN single point, 62 runs: from 7 s (72 atoms, 2×2×2 k-mesh) to 21 s (120 atoms, 9 k-points) on 16 vCPUs (AMD EPYC), summing to 12 min.", "r²SCAN DFPT permittivity and Born charges with their ground state (24 atoms, 54 k-points, further k-points of its own for the field's response): 12 s on 16 vCPUs (AMD EPYC).", "phono3py and FourPhonon, phonon Boltzmann transport with three-phonon scattering and randomly sampled four-phonon processes, after a fit of force constants to given forces (24 atoms, 270 three-phonon q-points): 4.2 min on 16 vCPUs (AMD EPYC).", "Together these used 4.4 vCPU-hours."]}}